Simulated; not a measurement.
{"series": "Ideal strengths of rock-salt HfC", "what_changes": "the load", "about": "These values are gathered from the members' own records, and the series may have further members that aren't given here. A pair of members is compared in the methods that have both. The methods disagree on it if two put it in opposite orders, each by more than any stated margin, and it's otherwise too close to tell if one is within that margin. Signs are counted likewise. A percentage is null where the mean size is within the margin. Agreement between methods doesn't show that they're right.", "quantities": [{"quantity": "the peak stress, in GPa", "methods_and_checks": [{"for": ["tension along [1 0 0]", "tension along [1 1 0]", "tension along [1 1 1]"], "about": "The ideal strength is the first peak of the true stress against the engineering strain, along a path that keeps the cell's periodicity and the symmetry that the load leaves. It is an upper bound for a crystal with no defects, and real ones usually fail far below it. Each functional followed its own path in VASP 6.6.1 (a patched build). On the cases calculated so far, the main method missed its check against published measurements, most of them taken from abstracts or at second hand: the limit in tension should be at least the strength of the best whiskers, nanowires and sheets, and was 2.4 times that at the median of 31 axes. But it was over 10% below in 5, mostly fcc metals along [1 1 0], whose measurements are themselves doubtful. Over all, the order was right in 84% of the pairs whose measurements differ by over 30%."}, {"for": ["shear on (0 0 1) along [1 1 0]", "shear on (1 1 0) along [1 -1 0]", "shear on (1 1 1) along [1 1 -2]"], "about": "The ideal strength is the first peak of the true stress against the engineering strain, along a path that keeps the cell's periodicity and the symmetry that the load leaves. It is an upper bound for a crystal with no defects, and real ones usually fail far below it. Each functional followed its own path in VASP 6.6.1 (a patched build). On the cases calculated so far, the main method missed its check against published measurements, most of them taken from abstracts or at second hand: a crystal's lowest limit in shear differed from the stress at an indenter's first pop-in by 38% (1.9 GPa) at the median of 22 crystals, and was the higher in 12, and the order was right in 83% of the pairs whose measurements differ by over 30%."}], "members": [{"member": "tension along [1 0 0]", "note": "In r²SCAN the path becomes unstable at about 8.5% strain and 26.3 GPa, which is 77% of its highest stress, by a soft phonon at q = (0, 1, 0). Beyond that the crystal would leave this path. It may fail there, or turn into a less symmetric form that carries more, which wasn't followed.", "r2SCAN": 34.2, "PBEsol": 36.1, "RPBE": 30.1}, {"member": "tension along [1 1 0]", "note": "In r²SCAN the path becomes unstable at about 15.1% strain and 48.3 GPa, which is 80% of its highest stress, by a soft phonon at q = (1, 0, 0). Beyond that the crystal would leave this path. It may fail there, or turn into a less symmetric form that carries more, which wasn't followed.", "r2SCAN": 60.2, "PBEsol": 59.3, "RPBE": 52.8}, {"member": "tension along [1 1 1]", "note": "In r²SCAN the path becomes unstable at about 16.3% strain and 63.5 GPa, which is 73% of its highest stress, by a soft phonon at q = (0, 0.5, -0.5). Beyond that the crystal would leave this path. It may fail there, or turn into a less symmetric form that carries more, which wasn't followed.", "r2SCAN": 87.2, "PBEsol": 84.1, "RPBE": 76.7}, {"member": "shear on (0 0 1) along [1 1 0]", "r2SCAN": 32.5, "PBEsol": 30.7, "RPBE": 28.9}, {"member": "shear on (1 1 0) along [1 -1 0]", "note": "In r²SCAN the path becomes unstable at about 10.7% strain and 20.4 GPa, which is 62% of its highest stress, by a soft phonon at q = (0, 0, 1). Beyond that the crystal would leave this path. It may fail there, or turn into a less symmetric form that carries more, which wasn't followed.", "r2SCAN": 33.1, "PBEsol": 34.6, "RPBE": 28.9}, {"member": "shear on (1 1 1) along [1 1 -2]", "note": "In r²SCAN the path becomes unstable at about 17.5% strain and 34.7 GPa, which is 61% of its highest stress, by a soft phonon at q = (1, 0, 0). Beyond that the crystal would leave this path. It may fail there, or turn into a less symmetric form that carries more, which wasn't followed.", "r2SCAN": 56.6, "PBEsol": 56.4, "RPBE": 49.5}], "agreement": {"margin": 0.2, "all methods": {"on_each_member's_sign": {"agree": 6, "disagree": 0}, "on_each_pair's_order": {"agree": 14, "disagree": 0, "too_close_to_tell": 1}}, "PBEsol against r2SCAN": {"on_each_member's_sign": {"agree": 6, "disagree": 0}, "on_each_pair's_order": {"agree": 15, "disagree": 0}, "mean_difference": -0.433, "mean_absolute_difference_as_percent_of_the_mean_size": 3.1, "mean_absolute_difference_in_changes_between_members_as_percent_of_their_mean_size": 9.4}, "RPBE against r2SCAN": {"on_each_member's_sign": {"agree": 6, "disagree": 0}, "on_each_pair's_order": {"agree": 14, "disagree": 0, "too_close_to_tell": 1}, "mean_difference": -6.15, "mean_absolute_difference_as_percent_of_the_mean_size": 12.1, "mean_absolute_difference_in_changes_between_members_as_percent_of_their_mean_size": 12.5}}}, {"quantity": "the strain at the peak, in per cent", "methods_and_checks": [{"for": ["tension along [1 0 0]", "tension along [1 1 0]", "tension along [1 1 1]"], "about": "The ideal strength is the first peak of the true stress against the engineering strain, along a path that keeps the cell's periodicity and the symmetry that the load leaves. It is an upper bound for a crystal with no defects, and real ones usually fail far below it. Each functional followed its own path in VASP 6.6.1 (a patched build). On the cases calculated so far, the main method missed its check against published measurements, most of them taken from abstracts or at second hand: the limit in tension should be at least the strength of the best whiskers, nanowires and sheets, and was 2.4 times that at the median of 31 axes. But it was over 10% below in 5, mostly fcc metals along [1 1 0], whose measurements are themselves doubtful. Over all, the order was right in 84% of the pairs whose measurements differ by over 30%."}, {"for": ["shear on (0 0 1) along [1 1 0]", "shear on (1 1 0) along [1 -1 0]", "shear on (1 1 1) along [1 1 -2]"], "about": "The ideal strength is the first peak of the true stress against the engineering strain, along a path that keeps the cell's periodicity and the symmetry that the load leaves. It is an upper bound for a crystal with no defects, and real ones usually fail far below it. Each functional followed its own path in VASP 6.6.1 (a patched build). On the cases calculated so far, the main method missed its check against published measurements, most of them taken from abstracts or at second hand: a crystal's lowest limit in shear differed from the stress at an indenter's first pop-in by 38% (1.9 GPa) at the median of 22 crystals, and was the higher in 12, and the order was right in 83% of the pairs whose measurements differ by over 30%."}], "members": [{"member": "tension along [1 0 0]", "note": "In r²SCAN the path becomes unstable at about 8.5% strain and 26.3 GPa, which is 77% of its highest stress, by a soft phonon at q = (0, 1, 0). Beyond that the crystal would leave this path. It may fail there, or turn into a less symmetric form that carries more, which wasn't followed.", "r2SCAN": 20.0, "PBEsol": 20.0, "RPBE": 20.0}, {"member": "tension along [1 1 0]", "note": "In r²SCAN the path becomes unstable at about 15.1% strain and 48.3 GPa, which is 80% of its highest stress, by a soft phonon at q = (1, 0, 0). Beyond that the crystal would leave this path. It may fail there, or turn into a less symmetric form that carries more, which wasn't followed.", "r2SCAN": 27.5, "PBEsol": 27.5, "RPBE": 27.5}, {"member": "tension along [1 1 1]", "note": "In r²SCAN the path becomes unstable at about 16.3% strain and 63.5 GPa, which is 73% of its highest stress, by a soft phonon at q = (0, 0.5, -0.5). Beyond that the crystal would leave this path. It may fail there, or turn into a less symmetric form that carries more, which wasn't followed.", "r2SCAN": 35.0, "PBEsol": 35.0, "RPBE": 35.0}, {"member": "shear on (0 0 1) along [1 1 0]", "r2SCAN": 24.5, "PBEsol": 28.0, "RPBE": 24.5}, {"member": "shear on (1 1 0) along [1 -1 0]", "note": "In r²SCAN the path becomes unstable at about 10.7% strain and 20.4 GPa, which is 62% of its highest stress, by a soft phonon at q = (0, 0, 1). Beyond that the crystal would leave this path. It may fail there, or turn into a less symmetric form that carries more, which wasn't followed.", "r2SCAN": 28.0, "PBEsol": 28.0, "RPBE": 28.0}, {"member": "shear on (1 1 1) along [1 1 -2]", "note": "In r²SCAN the path becomes unstable at about 17.5% strain and 34.7 GPa, which is 61% of its highest stress, by a soft phonon at q = (1, 0, 0). Beyond that the crystal would leave this path. It may fail there, or turn into a less symmetric form that carries more, which wasn't followed.", "r2SCAN": 42.0, "PBEsol": 42.0, "RPBE": 42.0}], "agreement": {"margin": 2.0, "all methods": {"on_each_member's_sign": {"agree": 6, "disagree": 0}, "on_each_pair's_order": {"agree": 12, "disagree": 0, "too_close_to_tell": 3}}, "PBEsol against r2SCAN": {"on_each_member's_sign": {"agree": 6, "disagree": 0}, "on_each_pair's_order": {"agree": 12, "disagree": 0, "too_close_to_tell": 3}, "mean_difference": 0.583, "mean_absolute_difference_as_percent_of_the_mean_size": 2.0, "mean_absolute_difference_in_changes_between_members_as_percent_of_their_mean_size": 12.3}, "RPBE against r2SCAN": {"on_each_member's_sign": {"agree": 6, "disagree": 0}, "on_each_pair's_order": {"agree": 14, "disagree": 0, "too_close_to_tell": 1}, "mean_difference": 0.0, "mean_absolute_difference_as_percent_of_the_mean_size": 0.0, "mean_absolute_difference_in_changes_between_members_as_percent_of_their_mean_size": 0.0}}}]}